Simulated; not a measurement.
{"formula": "Fr2KAt3", "space_group": "P-3m1", "property": "Bader charges", "method": {"name": "r²SCAN+rVV10, with Bader's analysis of the density", "program": "our DFT code", "known_error": "In our tests on over 100 crystals, our DFT code's and VASP's mean charges of an element differed by 0.01 e in the median, and by about 0.3 e at most, in perchlorates, where our DFT code's match a calculation with all the electrons."}, "notes": ["A Bader charge is not an oxidation state: in a salt it's usually smaller, and in an alloy it also counts how the atoms share the space.", "Our own script averages the atoms' charges, and gives any maximum of the density on a bond between two like atoms of a non-metal or metalloid to those atoms.", "The values leave out spin–orbit coupling.", "The remaining notes are on the crystal's structure and ground state.", "Nearly all the compounds of At and Fr from which the hull is built are copies of like elements' compounds, so a missing competing phase is likelier than usual.", "Spin–orbit coupling, left out unless a result names it, is strong in At. In our r²SCAN tests it raised four astatides' formation energies by 0.2 eV per At atom, lowered KAtF₄'s by as much, and narrowed the astatides' gaps by up to 0.9 eV.", "The gap in r²SCAN+rVV10 is typically 20 to 30% too narrow, by our tests.", "With spin–orbit coupling a gap in r²SCAN+rVV10 is usually too narrow, so it needn't be nearer the real one than the gap without."], "values": {"mean_charges_e": {"Fr": 0.79, "K": 0.83, "At": -0.8}, "mean_basin_volumes_Å3": {"Fr": 48.2, "K": 24.4, "At": 70.0}}, "structure": {"cell": {"a": 5.399, "c": 13.586}, "sites": [["Fr", "2d", "1/3", "2/3", 0.32], ["K", "1a", 0, 0, 0], ["At", "1b", 0, 0, 0.5], ["At", "2d", "1/3", "2/3", 0.8605]], "relaxed_in": "r²SCAN+rVV10", "starting_structure": "a guess, made by putting other elements into another crystal's structure, with its cell estimated from like compounds, by learned potentials and a fit to DFT's volumes"}, "ground_state": {"method": "r²SCAN+rVV10", "program": "our DFT code", "energy_above_hull_meV_per_atom": 46, "magnetic_order": "none"}, "notes_on_the_results": {"notes": ["The basins leave out 4% of the cell, where the density is under 0.001 electrons per bohr³."]}, "run_times": {"this_property": ["Our DFT code, r²SCAN+rVV10 single point with Bader charges (6 atoms, 144 k-points): 43 s on 4 vCPUs (Intel Xeon)."]}}